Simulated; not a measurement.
{"property": "nucleation of a metal on a surface: a small cluster", "metal": "W", "atoms": 3, "substrate": "bare bixbyite In₂O₃(111)", "series": ["W clusters on bare bixbyite In₂O₃(111), by the number of atoms", "Clusters of 3 atoms on bare bixbyite In₂O₃(111), by the metal", "Clusters of 3 W atoms, by the substrate"], "slab": "The slab was cut from the bulk crystal, with 3 trilayers, of which the lowest is held. Its back is bare and relaxed. Its cell has 120 atoms. A metal can give electrons to this oxide's low empty band. Its energies would then depend more on the cell, the k-mesh and any self-trapping, which weren't tested here.", "method": "Plane-wave PAW DFT, with a dipole correction, a 2×2 k-mesh and 0.03 eV of Gaussian smearing, from which the energies are extrapolated to none. r²SCAN+rVV10 (cutoff 570 eV) chose the structures. PBEsol (510 eV) and rev-vdW-DF2 (510 eV) relaxed those again wherever they give a value, with no wider search. All are on r²SCAN+rVV10's lattice. In the DFT code each final energy had a search for lower electronic states with collinear spins, which doesn't try every magnetic order. There is no spin–orbit, zero-point or thermal term, and no vibrations were calculated. The free atom is in each method's lowest state, which needn't be the real atom's.", "search": "The learned potentials PET-MAD-S v1.6.0 and PET-OMat-S v1.0.0 (with D3) and a third one relaxed 594 random, grown and altered starts, some of them as deep as the lone adatom, and any that split or came within 4.3 Å of its periodic image was dropped. r²SCAN+rVV10 at 450 eV on a 1×1 k-mesh shifted off Γ began to relax 16 of their low structures, and went on with 4, of which 2 had the full settings. A potential also chose some of the relaxations' steps, but every structure here ends on DFT's own forces (at most 0.06 eV/Å, or 0.08 in the other relaxed methods). The lone adatom was relaxed from a structure that another search had found.", "definitions": "On the learned potentials most of this metal's clusters break bonds of this surface, so flat and heaped ones aren't compared. The energies are of the lowest structure that was met by relaxing clusters onto the surface, and include any reaction, so the binding against free atoms is only a lower bound. A positive binding is a gain.", "known_errors": "This method missed our own marks against measurements. In r²SCAN+rVV10, dimers' binding on metals had a median error of 47% (0.09 eV; always guessing the measured median gives 34%), too strong in 6 of 14, with the right sign in 10 of 11 changes over 0.1 eV. Lone atoms' binding, nearly all on metals, had a median error of 26% (0.53 eV; always guessing the measured median gives 15%), too strong in 21 of 26, with the right sign in 48 of 62 changes over 0.1 eV. Whether the flat cluster of six is the lower gave the observed wetting in 50 of 59 pairs, and wrongly said 'wets' in 9 and 'does not wet' in 0, while guessing that metals alone are wetted gets 50. No nitride, silica or passivated face was among these. A search of twice the effort from another seed, on 5 random pairs of this sort, ended over 0.1 eV lower for 3 of 10 structures and as much higher for 1 (by at most 0.6 eV, or 4% of that one's binding against free atoms).", "doubts": ["Some of these results are doubtful; see the notes after them."], "energies_eV": {"binding per atom, against lone adatoms": {"r²SCAN+rVV10": -1.29, "PBEsol": -1.55, "rev-vdW-DF2": -1.6}, "energy per atom over the bulk metal": {"r²SCAN+rVV10": 0.6, "PBEsol": 0.08, "rev-vdW-DF2": -0.43}, "binding per atom, against free atoms": {"r²SCAN+rVV10": 7.75, "PBEsol": 9.07, "rev-vdW-DF2": 9.16}}, "agreement_on_the_sign": {"binding per atom, against lone adatoms": "all 3 methods agree"}, "structures_in_r²SCAN+rVV10": {"surface_cell_ang": [[14.32, 0.0], [-7.16, 12.4]], "lowest": {"shape": "planar", "distances_between_neighbours_ang": [3.15, 3.31], "each_atom's_nearest_in_the_slab_ang": ["O 1.74, O 1.84, O 1.85, O 1.98", "O 1.85, O 1.95, O 1.98, O 2.01, O 2.06, O 2.12", "O 1.75, O 1.76"], "heights_over_the_clean_slab's_highest_atom_but_H_ang": [-0.88, -1.34, -1.0], "slab_bonds_parted": {"In–In": 11, "In–O": 18}, "largest_move_of_a_slab_atom_but_H_ang": 5.81, "bader_charge_e": 8.3, "atoms'_Hirshfeld_moments_muB": [0.0, 0.8, 0.0], "moment_of_the_cell_muB": 1.1, "work_function_eV": 4.12, "binding_within_the_cluster_lifted_off_and_frozen_eV": 2.68, "binding_of_that_frozen_cluster_to_the_slab_eV": 20.57, "distance_to_its_periodic_image_ang": 11.0, "atoms_from_its_middle_ang": ["W -0.15 -1.87 0.19", "W -1.55 1.20 -0.27", "W 1.70 0.67 0.08"], "nearest_slab_atoms_ang": ["O 1.14 -2.37 1.24", "O 2.09 1.16 1.71", "O 2.76 1.57 -0.99", "O -1.67 -2.29 1.15", "O -2.09 2.80 0.48", "O -0.27 -3.29 -0.99", "O 0.22 1.79 -0.84", "O 1.06 -0.91 -1.04", "O -1.90 1.66 -2.16", "O -0.26 0.10 0.82", "O -1.73 -0.70 -1.06", "O -3.28 0.55 0.76", "In 3.51 -1.64 -0.01", "In -3.34 -1.53 0.08", "In -1.71 -0.35 -3.18", "In -1.75 -4.76 -0.21", "In 0.07 2.52 -2.91"]}}, "lone_adatom": {"binding_against_the_free_atom_eV": {"r²SCAN+rVV10": 9.03, "PBEsol": 10.61, "rev-vdW-DF2": 10.75}, "in_r²SCAN+rVV10": {"each_atom's_nearest_in_the_slab_ang": ["O 1.78, O 1.86, O 1.86, O 2.02"], "heights_over_the_clean_slab's_highest_atom_but_H_ang": [-0.88], "slab_bonds_parted": {"In–In": 4, "In–O": 6}, "largest_move_of_a_slab_atom_but_H_ang": 3.37, "bader_charge_e": 3.05, "atoms'_Hirshfeld_moments_muB": [0.0], "moment_of_the_cell_muB": 0.0, "highest_filled_and_lowest_empty_level_on_the_mesh_from_the_vacuum_eV": [-4.16, -3.94]}}, "free_atom's_unpaired_electrons": {"r²SCAN+rVV10": 6.0, "PBEsol": 6.0, "rev-vdW-DF2": 6.0, "HSE06+D3(BJ)": 6.0}, "bulk_metal_cohesive_energy_eV": {"r²SCAN+rVV10": 8.35, "PBEsol": 9.14, "rev-vdW-DF2": 8.73}, "clean_slab_in_r²SCAN+rVV10": {"band_edges_from_the_vacuum_on_a_3x3_mesh_through_Gamma_eV": [-6.5, -5.1]}, "other_runs": "Those of the lone adatom, the clean slab and the other references are in this pair's record of two atoms, and each smaller cluster's in its own.", "notes_on_the_results": {"doubts": ["The lone adatom lies 0.9 Å below the slab's highest atom but H, and so in the surface or a hollow of it.", "Under the lowest cluster of 2, a slab atom over 4.5 Å away moved by 5.7 Å, so its energy may include a change of the surface itself.", "An atom of the lowest cluster of 2 lies 1.4 Å below the slab's highest atom but H, and so in the surface or a hollow of it.", "Under the lowest cluster, a slab atom over 4.5 Å away moved by 5.8 Å, so its energy may include a change of the surface itself.", "An atom of the lowest cluster lies 1.3 Å below the slab's highest atom but H, and so in the surface or a hollow of it.", "On the learned potentials, bonds of the slab parted under 81% of the clusters of four that were let down on it. Such structures are many, so a lower one may well have been missed, for the lone adatom too.", "The program questioned the state or energy of the lone adatom in HSE06+D3(BJ) (gap_may_close) and the lowest cluster of 2 in HSE06+D3(BJ) (gap_may_close)."]}, "run_times": ["relaxations with a learned potential, and not DFT, 2 runs (123 atoms): 7 to 13 s each on one shared H100.", "search for a cluster's structures on the learned potential PET-MAD-S v1.6.0 (123 atoms): 1,772 s on 8 vCPUs (Intel Xeon).", "search for a cluster's structures on the learned potential PET-OMat-S v1.0.0 (123 atoms): 1,384 s on 8 vCPUs (AMD EPYC).", "r²SCAN+rVV10 points of a first look at a cluster, in the DFT code (123 atoms): 870 s on 8 vCPUs (AMD EPYC).", "r²SCAN+rVV10 points of a first look at a cluster (first steps chosen on PET-MAD-S v1.6.0, corrected to them), in the DFT code, 4 runs (123 atoms): 778 to 1,181 s each on 8 vCPUs (AMD EPYC 9755, Intel Xeon).", "r²SCAN+rVV10 points of a first look at a cluster (first steps chosen on PET-OMat-S v1.0.0, corrected to them), in the DFT code, 2 runs (123 atoms): 604 to 763 s each on 8 vCPUs (Intel Xeon).", "r²SCAN+rVV10 points of a first look at a cluster (first steps chosen on PET-OMat-S v1.0.0, corrected to them), in the DFT code, 5 runs (123 atoms): 26 to 42 s each on one H100.", "r²SCAN+rVV10 points that relax a cluster (first steps chosen on PET-MAD-S v1.6.0, corrected to them), in the DFT code, 2 runs (123 atoms): 1,105 to 4,285 s each on 8 vCPUs (AMD EPYC, Intel Xeon).", "r²SCAN+rVV10 points that relax a cluster, with the search for lower states (first steps chosen on PET-MAD-S v1.6.0, corrected to them), in the DFT code (123 atoms): 1,091 s on 16 vCPUs (AMD EPYC).", "search for a cluster's structures at the lone adatom's depth, on the learned potential PET-MAD-S v1.6.0, 2 runs (123 atoms): 312 to 315 s each on 16 vCPUs (AMD EPYC, Intel Xeon).", "search for a cluster's structures at the lone adatom's depth, on the learned potential PET-OMat-S v1.0.0, 2 runs (123 atoms): 238 to 436 s each on 16 vCPUs (AMD EPYC).", "r²SCAN+rVV10 points of a first look at a cluster (first steps chosen on PET-MAD-S v1.6.0, corrected to them), in the DFT code, 4 runs (123 atoms): 35 to 65 s each on one H100.", "r²SCAN+rVV10 points that relax a cluster (first steps chosen on PET-OMat-S v1.0.0, corrected to them), in the DFT code (123 atoms): 82 s on one H100.", "r²SCAN+rVV10 points that relax a cluster (first steps chosen on PET-MAD-S v1.6.0, corrected to them), in the DFT code (123 atoms): 25 s on one H100.", "r²SCAN+rVV10 points that relax a cluster, with the search for lower states (first steps chosen on PET-OMat-S v1.0.0, corrected to them), in the DFT code (123 atoms): 64 s on one H100.", "PBEsol points that relax a cluster, with the search for lower states (first steps chosen on PET-OMat-S v1.0.0, corrected to them), in the DFT code (123 atoms): 58 s on one H100.", "rev-vdW-DF2 points that relax a cluster, with the search for lower states (first steps chosen on PET-OMat-S v1.0.0, corrected to them), in the DFT code (123 atoms): 56 s on one H100.", "r²SCAN+rVV10 single points of a cluster lifted off its slab, with the search for lower states, in the DFT code (3 atoms): 31 s on one H100."]}